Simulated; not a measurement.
{"property": "nucleation of a metal on a surface: a small cluster, flat against heaped", "metal": "W", "atoms": 6, "substrate": "Ru(0001)", "series": ["W clusters on Ru(0001), by the number of atoms", "Clusters of 6 atoms on Ru(0001), by the metal", "Clusters of 6 W atoms, by the substrate"], "slab": "The slab was cut from the bulk crystal, and its lowest 32 atoms are held. Its cell has 64 atoms.", "method": "Plane-wave PAW DFT, with a dipole correction, a 3×3 k-mesh and 0.15 eV of Gaussian smearing, from which the energies are extrapolated to none. r²SCAN+rVV10 (cutoff 450 eV) chose the structures. RPBE (420 eV) and PBEsol (420 eV) relaxed those again wherever they give a value, with no wider search. Each of these has its own lattice constant, with r²SCAN+rVV10's c/a. In the DFT code each final energy had a search for lower electronic states with collinear spins, which doesn't try every magnetic order. There is no spin–orbit, zero-point or thermal term, and no vibrations were calculated. The free atom is in each method's lowest state, which needn't be the real atom's.", "search": "The learned potentials PET-MAD-S v1.6.0 and PET-OMat-S v1.0.0 (with D3) relaxed 200 random, grown and altered starts, and any that split or came within 4.3 Å of its periodic image was dropped. r²SCAN+rVV10 at 450 eV on a 2×2 k-mesh shifted off Γ began to relax 14 of their low structures, and went on with 5, of which 2 had the full settings. A potential also chose some of the relaxations' steps, but every structure here ends on DFT's own forces (at most 0.06 eV/Å, or 0.08 in the other relaxed methods).", "definitions": "A cluster is heaped if an atom sits on top of others, or stands over 1.2 Å above one and clearly further from the slab, so an upright one counts. Any other is called flat, and can be tilted, puckered or even three-dimensional. Either may be a saddle. One under which a bond of the slab has parted counts apart, as reacted. Reactions, alloying and defects weren't searched for. But for their difference, the energies are of the lower of flat and heaped, and a positive binding is a gain.", "known_errors": "This method missed our own marks against measurements. In r²SCAN+rVV10, dimers' binding on metals had a median error of 47% (0.09 eV; always guessing the measured median gives 34%), too strong in 6 of 14, with the right sign in 10 of 11 changes over 0.1 eV. Lone atoms' binding, nearly all on metals, had a median error of 26% (0.53 eV; always guessing the measured median gives 15%), too strong in 21 of 26, with the right sign in 48 of 62 changes over 0.1 eV. Whether the flat cluster of six is the lower gave the observed wetting in 50 of 59 pairs, and wrongly said 'wets' in 9 and 'does not wet' in 0, while guessing that metals alone are wetted gets 50. No nitride, silica or passivated face was among these. A search of twice the effort from another seed, on 25 random pairs of this sort, ended over 0.1 eV lower for 8 of 129 structures and as much higher for 1 (by at most 1.2 eV, or 11% of that one's binding against free atoms). It found 6 forms that the first hadn't, and missed 3. With a denser mesh (and a metal one layer thicker) or a wider sheet, the binding per atom of 12 clusters of four against free atoms moved by at most 0.09 eV (2%). Heaped less flat moved by at most 0.11 eV (10% of its mean size), but for one case whose new search missed the lowest heap, by 2.0 eV.", "doubts": ["Some of these results are doubtful; see the notes after them."], "energies_eV": {"heaped less flat, for the whole cluster (positive if flat is lower)": {"r²SCAN+rVV10": 1.07, "RPBE": 0.83, "PBEsol": 1.08}, "binding per atom, against lone adatoms": {"r²SCAN+rVV10": 0.19, "RPBE": 0.16, "PBEsol": 0.24}, "binding of the last atom, against a lone adatom": {"r²SCAN+rVV10": 0.65, "RPBE": 0.57, "PBEsol": 0.67}, "energy per atom over the bulk metal": {"r²SCAN+rVV10": 1.33, "RPBE": 1.19, "PBEsol": 1.25}, "binding per atom, against free atoms": {"r²SCAN+rVV10": 7.02, "RPBE": 6.47, "PBEsol": 7.9}, "binding against two clusters, of 4 and 2 atoms": {"r²SCAN+rVV10": 1.4, "RPBE": 1.24, "PBEsol": 1.44}, "binding against two clusters, of 3 and 3 atoms": {"r²SCAN+rVV10": 1.25, "RPBE": 1.09, "PBEsol": 1.33}}, "agreement_on_the_sign": {"heaped less flat, for the whole cluster (positive if flat is lower)": "all 3 methods agree", "binding per atom, against lone adatoms": "all 3 methods agree"}, "structures_in_r²SCAN+rVV10": {"surface_cell_ang": [[10.79, 0.0], [5.39, 9.34]], "flat": {"shape": "planar", "raised_atoms": 0, "distances_between_neighbours_ang": [2.49, 2.49, 2.6, 2.6, 2.67, 2.67, 2.79, 2.79, 2.86], "each_atom's_nearest_in_the_slab_ang": ["Ru 2.54, Ru 2.67, Ru 2.67", "Ru 2.60, Ru 2.66, Ru 2.73", "Ru 2.60, Ru 2.66, Ru 2.73", "Ru 2.40, Ru 2.43, Ru 2.47", "Ru 2.40, Ru 2.40, Ru 2.58", "Ru 2.40, Ru 2.43, Ru 2.47"], "heights_over_the_clean_slab's_highest_atom_but_H_ang": [2.25, 2.25, 2.25, 1.91, 1.91, 1.91], "largest_move_of_a_slab_atom_but_H_ang": 0.17, "bader_charge_e": 1.76, "atoms'_Hirshfeld_moments_muB": [-0.1, 0.3, 0.3, 0.1, 0.3, 0.1], "moment_of_the_cell_muB": 1.1, "work_function_eV": 4.28, "binding_within_the_cluster_lifted_off_and_frozen_eV": 17.19, "binding_of_that_frozen_cluster_to_the_slab_eV": 24.94, "distance_to_its_periodic_image_ang": 5.3, "atoms_from_its_middle_ang": ["W -1.16 0.67 0.17", "W 1.33 0.89 0.17", "W -0.11 -1.59 0.17", "W -2.68 -1.65 -0.17", "W 2.54 -1.46 -0.17", "W 0.08 3.15 -0.17"], "nearest_slab_atoms_ang": ["Ru 1.32 -2.42 -2.00", "Ru 2.75 0.07 -2.00", "Ru -1.31 -2.40 -1.99", "Ru 1.42 2.33 -1.99", "Ru -1.38 2.32 -1.93", "Ru -2.69 0.03 -1.93", "Ru -4.11 -2.39 -2.05", "Ru 0.01 4.75 -2.05", "Ru 0.03 -0.02 -1.97", "Ru 4.11 -2.37 -2.01"]}, "heaped": {"shape": "three-dimensional", "raised_atoms": 1, "distances_between_neighbours_ang": [2.43, 2.43, 2.5, 2.61, 2.63, 2.65, 2.72, 2.79, 2.8, 2.83, 3.21], "each_atom's_nearest_in_the_slab_ang": ["Ru 2.43, Ru 2.55, Ru 2.56", "Ru 2.57, Ru 2.70, Ru 2.93", "Ru 3.89", "Ru 2.42, Ru 2.48, Ru 2.55", "Ru 2.50, Ru 2.60, Ru 2.68", "Ru 2.37, Ru 2.46, Ru 2.52"], "heights_over_the_clean_slab's_highest_atom_but_H_ang": [1.98, 2.35, 3.84, 1.99, 2.14, 1.93], "largest_move_of_a_slab_atom_but_H_ang": 0.2, "bader_charge_e": 1.73, "atoms'_Hirshfeld_moments_muB": [0.0, 0.0, 0.0, 0.0, 0.0, 0.0], "moment_of_the_cell_muB": 0.0, "work_function_eV": 3.81, "binding_within_the_cluster_lifted_off_and_frozen_eV": 19.88, "binding_of_that_frozen_cluster_to_the_slab_eV": 21.18, "distance_to_its_periodic_image_ang": 5.3, "atoms_from_its_middle_ang": ["W 1.21 1.67 -0.39", "W -1.31 1.10 -0.02", "W 0.87 0.14 1.46", "W 2.49 -0.85 -0.38", "W -0.28 -1.17 -0.24", "W -2.98 -0.89 -0.44"], "nearest_slab_atoms_ang": ["Ru -2.85 0.70 -2.20", "Ru 2.61 0.66 -2.26", "Ru 1.22 3.06 -2.38", "Ru -4.28 -1.78 -2.33", "Ru 1.20 -1.81 -2.27", "Ru -1.54 -1.78 -2.31", "Ru 3.95 -1.75 -2.26", "Ru -0.15 0.59 -2.26", "Ru -1.47 2.96 -2.28"]}}, "lone_adatom": {"binding_against_the_free_atom_eV": {"r²SCAN+rVV10": 6.83, "RPBE": 6.31, "PBEsol": 7.65}, "in_r²SCAN+rVV10": {"each_atom's_nearest_in_the_slab_ang": ["Ru 2.33, Ru 2.33, Ru 2.33"], "heights_over_the_clean_slab's_highest_atom_but_H_ang": [1.72], "largest_move_of_a_slab_atom_but_H_ang": 0.15, "bader_charge_e": 0.51, "atoms'_Hirshfeld_moments_muB": [0.0], "moment_of_the_cell_muB": 0.0, "work_function_eV": 4.49}}, "free_atom's_unpaired_electrons": {"r²SCAN+rVV10": 6.0, "RPBE": 6.0, "PBEsol": 6.0}, "bulk_metal_cohesive_energy_eV": {"r²SCAN+rVV10": 8.35, "RPBE": 7.65, "PBEsol": 9.14}, "clean_slab_in_r²SCAN+rVV10": {"work_function_eV": 5.15}, "other_runs": "Those of the lone adatom, the clean slab and the other references are in this pair's record of two atoms, and each smaller cluster's in its own.", "notes_on_the_results": {"doubts": ["With 6 W a learned potential gave a lower structure that came too near its periodic image, such as an endless chain, so a larger cell may hold a lower and longer shape.", "The program questioned the state or energy of the flat cluster in r²SCAN+rVV10 (unconfirmed_state)."]}, "run_times": ["search for a cluster's structures on the learned potential PET-MAD-S v1.6.0 (70 atoms): 680 s on 8 vCPUs (AMD EPYC).", "search for a cluster's structures on the learned potential PET-OMat-S v1.0.0 (70 atoms): 295 s on 8 vCPUs (AMD EPYC).", "r²SCAN+rVV10 points of a first look at a cluster (first steps chosen on PET-MAD-S v1.6.0, corrected to them), in the DFT code, 10 runs (70 atoms): 274 to 532 s each on 8 vCPUs (AMD EPYC).", "r²SCAN+rVV10 points of a first look at a cluster (first steps chosen on PET-OMat-S v1.0.0, corrected to them), in the DFT code, 4 runs (70 atoms): 352 to 556 s each on 8 vCPUs (AMD EPYC).", "r²SCAN+rVV10 points that relax a cluster (first steps chosen on PET-MAD-S v1.6.0, corrected to them), in the DFT code (70 atoms): 79 s on 8 vCPUs (AMD EPYC).", "r²SCAN+rVV10 points that relax a cluster (first steps chosen on PET-OMat-S v1.0.0, corrected to them), in the DFT code (70 atoms): 439 s on 8 vCPUs (AMD EPYC).", "r²SCAN+rVV10 points that relax a cluster, with the search for lower states (first steps chosen on PET-OMat-S v1.0.0, corrected to them), in the DFT code, 2 runs (70 atoms): 1,575 to 2,537 s each on 16 vCPUs (AMD EPYC).", "RPBE points that relax a cluster, with the search for lower states (first steps chosen on PET-OMat-S v1.0.0, corrected to them), in the DFT code, 2 runs (70 atoms): 693 to 738 s each on 16 vCPUs (AMD EPYC).", "PBEsol points that relax a cluster, with the search for lower states (first steps chosen on PET-OMat-S v1.0.0, corrected to them), in the DFT code, 2 runs (70 atoms): 551 to 587 s each on 16 vCPUs (AMD EPYC).", "r²SCAN+rVV10 single points of a cluster lifted off its slab, with the search for lower states, in the DFT code, 2 runs (6 atoms): 323 to 366 s each on 8 vCPUs (AMD EPYC)."]}